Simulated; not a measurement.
{"material": "Pnma P₂O₅(100) on I4/mmm Ca₄Sb₂O(001)", "family": "junctions of semiconductors and insulators", "design": {"substrate": "Ca4Sb2O", "film": "P2O5", "fit": 1}, "method": "One abrupt interface between two stoichiometric slabs in vacuum, at 0 K, with the film strained to the substrate. Indices are on the axes of each space group's standard setting. Each crystal was relaxed beforehand in r²SCAN+rVV10 in VASP. The learned potential PET-MAD ranked its faces and endings, and with D3 chose the arrangement, and but for magnetic metals and some other magnets set the film's thinning and inner displacements and each slab's far face, which DFT holds as they are. r²SCAN+rVV10 in our DFT code (PAW, 480 eV, dipole correction) relaxed up to 6 Å on each side of the interface, and the same atoms of each slab alone, for up to three pairs of endings. The values are those of the pair with the highest work of separation less the cost of its two cuts, which is the potential's less what the bare slabs gain in DFT. Band edges are those of the unstrained bulk crystals in HSE06, plus any spin–orbit shift from r²SCAN in VASP, lined up by the atoms' potentials in each slab's middle, and followed to the interface along any field there.", "check_against_measurements": {"summary": "The valence offsets were compared with published measurements on 103 pairs, whatever face was measured, and the conduction offsets on 40, many of them derived from measured gaps. They were 0.91 and 0.93 eV off (root mean square). Half of the valence offsets were within 0.38 eV, but 19 missed by over 1 eV, and the worst by 3.9 eV. Sorted afterwards, those with a face that is said to be made neutral by a partly filled plane, or with a warning of a field, did no better than predicting no change, and those with a gap of over 6 eV were about 1.2 eV off. The work and the dipole are unchecked. About a fifth of the library was added after this comparison: most of its magnets, ordered alloys and semimetals, every crystal of over 24 atoms, and those with Pr, Nd or a noble gas.", "properties": {"valence offset": {"bar": "missed, with a mean error in a change of 0.92 eV, against a bar of 0.35 and 1.76 for predicting no change", "least_change_taken_as_resolved": "0.95 eV"}, "conduction offset": {"bar": "missed, with a mean error in a change of 0.70 eV, against a bar of 0.35 and 1.42 for predicting no change", "least_change_taken_as_resolved": "0.95 eV"}}}, "known_limit": "Our DFT code often warns that a k-mesh, which is shifted off Γ, lacks the crystal's symmetry. For 107 bulk crystals with that warning, the HSE06 gaps were within 0.1 eV of VASP's. Its effect on the slabs is untested.", "warnings": ["Only those faces of P₂O₅ that have small cells were tried, so it may have one of lower energy.", "Nothing tests how far the two crystals would react in time, or whether this interface could be grown. Other faces, endings or oxygen contents can give very different values."], "substrate": {"formula": "Ca4Sb2O", "space_group": "I4/mmm", "lattice_lengths_A": [4.679, 4.679, 16.253], "face": "(001)", "cells_in_the_ending": 1, "outer_planes_before_relaxing": "Ca, Sb at 0.4 Å, Ca₂O at 2.7 Å", "on_the_relaxed_bare_face": "each element's outermost atom lies at a depth of 0.0 Å for Ca, 0.2 Å for Sb and 2.5 Å for O", "hse06_gap_eV": 1.36, "r2scan_rvv10_gap_without_spin_orbit_coupling_eV": 1.24, "spin_orbit_coupling_included": true, "bare_ionisation_energy_eV": 4.02, "bare_electron_affinity_eV": 2.66}, "film": {"formula": "P2O5", "space_group": "Pnma", "lattice_lengths_A": [9.046, 4.888, 7.095], "face": "(100)", "cells_in_the_ending": 1, "outer_planes_before_relaxing": "O, P at 1.4 Å, O₃ at 1.7 Å, PO at 2.6 Å", "on_the_relaxed_bare_face": "each element's outermost atom lies at a depth of 0.0 Å for O and 1.3 Å for P", "note": "The lattice lengths are the unstrained crystal's, and the bare levels the strained film's.", "hse06_gap_eV": 7.61, "r2scan_rvv10_gap_without_spin_orbit_coupling_eV": 6.35, "spin_orbit_coupling_included": false, "bare_ionisation_energy_eV": 10.83, "bare_electron_affinity_eV": 3.23}, "fit": "2 cells of P₂O₅(100) on 3 of Ca₄Sb₂O(001), with [010] along [010], in 65.7 Å² and 175 atoms; the film is strained by −1.1% and −4.3% in the plane and +2.2% along its normal", "values": {"valence_offset_eV": -7.16, "conduction_offset_eV": -0.91, "work_of_separation_J_per_m2": 0.33, "shortest_distance_across_A": 2.39, "interface_dipole_eV": -0.35, "alignment": "staggered (type II), with the lower conduction edge in P₂O₅ and the higher valence edge in Ca₄Sb₂O"}, "standard_errors": {}, "definitions": {"valence_offset_eV": "The film's valence edge less the substrate's.", "conduction_offset_eV": "The film's conduction edge less the substrate's.", "work_of_separation_J_per_m2": "The energy to part the interface into two relaxed slabs, with the film still strained.", "shortest_distance_across_A": "The shortest distance between an atom of the substrate and one of the film.", "interface_dipole_eV": "How far joining raises the film's levels against the substrate's, from where a common vacuum level puts them."}, "search": ["the learned potential PET-MAD, with D3's dispersion, relaxed 32 placings, and has a work of separation of 0.78 J/m² for this one", "Ca₄Sb₂O ends, before relaxing and in one cell of its face, in Ca, Sb at 0.4 Å, Ca₂O at 2.7 Å", "P₂O₅ ends, before relaxing and in one cell of its face, in O, P at 1.4 Å, O₃ at 1.7 Å, PO at 2.6 Å"], "other_endings": [], "bonding": "shortest distance across 2.39 Å (O–Ca, the film's atom first); contacts within 1.17 times their covalent radii and 0.7 Å of both atoms' shortest: O–Ca 3.0 per nm² at 2.39–2.48 Å", "structure": {"cell_A": [[4.679, 0.0, 0.0], [0.0, 14.037, 0.0], [0.0, 0.0, 57.6]], "symbols": "Ca Sb Ca Ca O Sb Ca Ca Sb Ca Ca O Sb Ca Ca Sb Ca Ca O Sb Ca Ca Sb Ca Ca O Sb Ca Ca Sb Ca Ca O Sb Ca Ca Sb Ca Ca O Sb Ca Ca Sb Ca Ca O Sb Ca Ca Sb Ca Ca O Sb Ca Ca Sb Ca Ca O Sb Ca O P O O O O P P O O O O P O O P O O O O P P O O O O P O O P O O O O P P O O O O P O O P O O O O P P O O O O P O O P O O O O P P O O O O P O O P O O O O P P O O O O P O O P O O O O P P O O O O P O O P O O O O P P O O O O P O", "substrate_atoms": 63, "positions_from_the_learned_potential_A": [[0.0, 14.04, 7.25], [2.34, 2.34, 7.49], [2.34, 4.68, 9.78], [0.0, 2.34, 9.78], [4.68, 4.68, 9.72], [2.34, 2.34, 12.04], [4.68, 4.68, 12.47], [2.34, 2.34, 15.22], [4.68, 4.68, 15.64], [4.68, 2.34, 17.91], [2.34, 4.68, 17.91], [2.34, 2.34, 17.91], [4.68, 4.68, 20.17], [2.34, 2.34, 20.59], [0.0, 0.0, 23.35], [2.34, 2.34, 23.77], [2.34, 14.01, 26.07], [4.68, 2.34, 26.03], [4.68, 14.02, 26.05], [2.33, 2.38, 28.3], [0.0, 4.65, 28.62], [0.0, 4.68, 7.25], [2.34, 7.02, 7.49], [2.34, 9.35, 9.78], [0.0, 7.02, 9.78], [4.68, 9.36, 9.72], [2.34, 7.02, 12.04], [4.68, 9.36, 12.47], [2.34, 7.02, 15.22], [4.68, 9.36, 15.64], [4.68, 7.02, 17.91], [2.34, 9.36, 17.91], [2.34, 7.02, 17.91], [4.68, 9.36, 20.17], [2.34, 7.02, 20.59], [0.0, 4.68, 23.35], [2.34, 7.02, 23.77], [2.34, 4.69, 26.02], [0.01, 7.05, 26.04], [0.0, 4.68, 26.04], [2.35, 7.01, 28.31], [0.01, 9.31, 29.04], [0.0, 9.36, 7.25], [2.34, 11.7, 7.49], [2.34, 14.03, 9.78], [0.0, 11.7, 9.78], [4.68, 14.04, 9.72], [2.34, 11.7, 12.04], [4.68, 14.04, 12.47], [2.34, 11.7, 15.22], [4.68, 14.04, 15.64], [4.68, 11.7, 17.91], [2.34, 14.04, 17.91], [2.34, 11.7, 17.91], [4.68, 14.04, 20.17], [2.34, 11.7, 20.59], [0.0, 9.36, 23.35], [2.34, 11.7, 23.77], [2.34, 9.36, 26.05], [0.0, 11.66, 26.07], [0.0, 9.36, 25.79], [2.34, 11.65, 28.38], [4.67, 0.05, 28.7], [2.32, 2.11, 50.35], [2.57, 2.72, 49.07], [3.92, 3.53, 48.93], [1.57, 3.84, 48.58], [2.55, 6.39, 48.61], [2.58, 1.79, 47.78], [0.26, 3.73, 47.73], [2.51, 7.27, 47.48], [0.08, 5.25, 47.35], [0.2, 2.75, 46.67], [3.63, 7.17, 46.38], [1.29, 7.21, 46.5], [0.15, 6.22, 46.11], [2.51, 4.43, 45.79], [0.2, 5.68, 44.77], [2.51, 3.91, 44.43], [3.67, 2.93, 44.08], [1.34, 2.94, 44.08], [2.51, 7.43, 43.88], [2.51, 4.91, 43.23], [0.17, 2.93, 43.05], [2.51, 6.43, 42.84], [0.17, 8.42, 42.66], [0.17, 3.93, 42.01], [3.68, 6.44, 41.81], [1.34, 6.44, 41.81], [0.17, 7.41, 41.46], [2.5, 2.17, 41.17], [0.17, 7.94, 40.11], [2.51, 2.68, 39.81], [3.67, 3.65, 39.46], [1.34, 3.66, 39.45], [2.51, 6.17, 39.26], [2.51, 1.67, 38.62], [0.17, 3.66, 38.43], [2.51, 7.17, 38.22], [0.17, 5.18, 38.03], [0.17, 2.66, 37.39], [3.68, 7.16, 37.19], [1.33, 7.16, 37.19], [0.17, 6.19, 36.84], [2.57, 4.42, 36.42], [0.18, 5.7, 35.46], [2.47, 3.9, 35.08], [3.57, 2.9, 34.58], [1.23, 3.0, 34.81], [2.54, 7.39, 34.56], [2.41, 4.89, 33.83], [0.16, 2.86, 33.68], [2.57, 6.4, 33.51], [0.21, 8.3, 33.62], [0.23, 3.69, 32.49], [3.84, 6.35, 32.56], [1.52, 6.64, 32.32], [0.21, 7.49, 32.3], [0.0, 8.27, 31.09], [2.32, 9.13, 50.35], [2.57, 9.74, 49.07], [3.92, 10.55, 48.93], [1.57, 10.86, 48.58], [2.55, 13.4, 48.61], [2.58, 8.81, 47.78], [0.26, 10.75, 47.73], [2.51, 0.26, 47.48], [0.08, 12.27, 47.35], [0.2, 9.77, 46.67], [3.63, 0.15, 46.38], [1.29, 0.19, 46.5], [0.15, 13.24, 46.11], [2.51, 11.45, 45.79], [0.2, 12.69, 44.77], [2.51, 10.93, 44.43], [3.67, 9.95, 44.08], [1.34, 9.96, 44.08], [2.51, 0.41, 43.88], [2.51, 11.93, 43.23], [0.17, 9.94, 43.05], [2.51, 13.45, 42.84], [0.17, 1.41, 42.66], [0.17, 10.94, 42.01], [3.68, 13.46, 41.81], [1.34, 13.46, 41.81], [0.17, 0.4, 41.46], [2.5, 9.19, 41.17], [0.17, 0.92, 40.11], [2.51, 9.7, 39.81], [3.67, 10.67, 39.46], [1.34, 10.67, 39.45], [2.51, 13.19, 39.26], [2.51, 8.69, 38.62], [0.17, 10.68, 38.43], [2.51, 0.15, 38.22], [0.17, 12.19, 38.03], [0.17, 9.68, 37.39], [3.68, 0.14, 37.19], [1.33, 0.14, 37.19], [0.17, 13.21, 36.86], [2.53, 11.47, 36.62], [0.16, 12.69, 35.48], [2.5, 10.9, 35.3], [3.66, 9.94, 34.91], [1.33, 9.92, 34.99], [2.55, 0.37, 34.61], [2.41, 11.86, 34.04], [0.19, 9.86, 33.94], [2.63, 13.34, 33.64], [0.27, 1.3, 33.4], [0.23, 10.7, 32.76], [3.96, 13.19, 32.8], [1.64, 13.52, 32.39], [0.28, 0.23, 32.27], [4.67, 0.69, 30.92]], "relaxed_positions_A": [[0.0, 14.04, 7.25], [2.34, 2.34, 7.49], [2.34, 4.68, 9.78], [0.0, 2.34, 9.78], [4.68, 4.68, 9.72], [2.34, 2.34, 12.04], [4.68, 4.68, 12.47], [2.34, 2.34, 15.22], [4.68, 4.68, 15.64], [4.68, 2.34, 17.91], [2.34, 4.68, 17.91], [2.34, 2.34, 17.91], [4.68, 4.68, 20.17], [2.34, 2.34, 20.59], [0.0, 0.0, 23.35], [2.34, 2.34, 23.77], [2.34, 14.02, 26.04], [4.68, 2.33, 26.02], [4.68, 14.03, 26.08], [2.33, 2.36, 28.3], [-0.0, 4.63, 28.53], [0.0, 4.68, 7.25], [2.34, 7.02, 7.49], [2.34, 9.35, 9.78], [0.0, 7.02, 9.78], [4.68, 9.36, 9.72], [2.34, 7.02, 12.04], [4.68, 9.36, 12.47], [2.34, 7.02, 15.22], [4.68, 9.36, 15.64], [4.68, 7.02, 17.91], [2.34, 9.36, 17.91], [2.34, 7.02, 17.91], [4.68, 9.36, 20.17], [2.34, 7.02, 20.59], [0.0, 4.68, 23.35], [2.34, 7.02, 23.77], [2.34, 4.68, 26.01], [-0.0, 7.02, 26.05], [-0.0, 4.67, 26.07], [2.34, 6.96, 28.34], [-0.0, 9.31, 28.74], [0.0, 9.36, 7.25], [2.34, 11.7, 7.49], [2.34, 14.03, 9.78], [0.0, 11.7, 9.78], [4.68, 14.04, 9.72], [2.34, 11.7, 12.04], [4.68, 14.04, 12.47], [2.34, 11.7, 15.22], [4.68, 14.04, 15.64], [4.68, 11.7, 17.91], [2.34, 14.04, 17.91], [2.34, 11.7, 17.91], [4.68, 14.04, 20.17], [2.34, 11.7, 20.59], [0.0, 9.36, 23.35], [2.34, 11.7, 23.77], [2.34, 9.35, 26.08], [-0.0, 11.67, 26.08], [-0.0, 9.35, 26.08], [2.34, 11.69, 28.4], [4.67, 0.03, 28.58], [2.33, 2.11, 50.35], [2.58, 2.72, 49.08], [3.93, 3.53, 48.93], [1.58, 3.84, 48.58], [2.56, 6.38, 48.62], [2.58, 1.79, 47.79], [0.27, 3.73, 47.74], [2.52, 7.27, 47.48], [0.09, 5.25, 47.35], [0.21, 2.75, 46.68], [3.64, 7.16, 46.38], [1.3, 7.21, 46.5], [0.16, 6.22, 46.12], [2.52, 4.43, 45.8], [0.21, 5.68, 44.77], [2.51, 3.91, 44.44], [3.68, 2.93, 44.08], [1.35, 2.94, 44.09], [2.52, 7.43, 43.88], [2.52, 4.91, 43.24], [0.17, 2.92, 43.05], [2.52, 6.43, 42.85], [0.18, 8.42, 42.66], [0.18, 3.92, 42.02], [3.69, 6.44, 41.81], [1.34, 6.44, 41.81], [0.18, 7.41, 41.47], [2.51, 2.17, 41.17], [0.18, 7.94, 40.11], [2.51, 2.68, 39.81], [3.68, 3.65, 39.47], [1.35, 3.65, 39.46], [2.51, 6.17, 39.26], [2.51, 1.67, 38.62], [0.17, 3.66, 38.43], [2.52, 7.17, 38.22], [0.17, 5.18, 38.03], [0.17, 2.66, 37.39], [3.69, 7.15, 37.19], [1.34, 7.16, 37.19], [0.18, 6.19, 36.83], [2.57, 4.42, 36.4], [0.19, 5.69, 35.46], [2.47, 3.92, 35.04], [3.56, 2.89, 34.58], [1.22, 3.03, 34.8], [2.55, 7.38, 34.55], [2.44, 4.91, 33.81], [0.15, 2.89, 33.65], [2.58, 6.43, 33.45], [0.22, 8.33, 33.57], [0.19, 3.8, 32.53], [3.86, 6.39, 32.54], [1.52, 6.65, 32.3], [0.21, 7.52, 32.2], [0.02, 8.31, 31.02], [2.33, 9.13, 50.35], [2.58, 9.74, 49.08], [3.93, 10.55, 48.93], [1.58, 10.86, 48.58], [2.56, 13.4, 48.62], [2.58, 8.81, 47.79], [0.27, 10.75, 47.74], [2.52, 0.25, 47.48], [0.09, 12.26, 47.35], [0.21, 9.77, 46.68], [3.64, 0.15, 46.38], [1.3, 0.19, 46.5], [0.16, 13.24, 46.12], [2.52, 11.44, 45.8], [0.21, 12.69, 44.77], [2.51, 10.93, 44.44], [3.68, 9.95, 44.08], [1.35, 9.95, 44.09], [2.52, 0.41, 43.88], [2.52, 11.93, 43.24], [0.17, 9.94, 43.05], [2.52, 13.45, 42.85], [0.18, 1.4, 42.66], [0.18, 10.94, 42.02], [3.69, 13.46, 41.81], [1.34, 13.46, 41.81], [0.18, 0.4, 41.47], [2.51, 9.18, 41.17], [0.18, 0.92, 40.11], [2.51, 9.7, 39.81], [3.68, 10.67, 39.47], [1.35, 10.67, 39.46], [2.51, 13.18, 39.26], [2.51, 8.69, 38.62], [0.17, 10.68, 38.43], [2.52, 0.15, 38.22], [0.17, 12.19, 38.03], [0.17, 9.68, 37.39], [3.69, 0.14, 37.19], [1.34, 0.14, 37.19], [0.18, 13.2, 36.84], [2.54, 11.46, 36.59], [0.17, 12.68, 35.48], [2.5, 10.91, 35.25], [3.66, 9.93, 34.89], [1.32, 9.94, 34.97], [2.54, 0.35, 34.63], [2.44, 11.87, 34.01], [0.19, 9.87, 33.89], [2.63, 13.37, 33.6], [0.28, 1.35, 33.35], [0.22, 10.77, 32.77], [3.97, 13.24, 32.8], [1.64, 13.55, 32.38], [0.27, 0.26, 32.2], [4.67, 0.71, 30.86]], "largest_force_eV_per_A": 0.043}, "run_times": ["structure search with the learned potential PET-MAD and D3 (175 atoms): 618 s on 16 vCPUs (AMD EPYC).", "r²SCAN+rVV10 potentials and edges of a bulk crystal in our DFT code, 2 runs (7 to 28 atoms): 7 to 9 s each on 16 vCPUs (AMD EPYC).", "HSE06 band edges of a bulk crystal in our DFT code (7 atoms): 9 s on 16 vCPUs (AMD EPYC).", "HSE06 band edges of a bulk crystal in our DFT code (28 atoms): 6 s on 60 vCPUs (AMD EPYC).", "r²SCAN+rVV10 relaxation of a slab in our DFT code, 3 runs (63 to 175 atoms): 25 to 569 s each on 16 vCPUs (AMD EPYC, Intel Xeon).", "r²SCAN+rVV10 single point of a slab in our DFT code, 3 runs (63 to 175 atoms): 29 to 401 s each on 16 vCPUs (AMD EPYC, Intel Xeon)."]}